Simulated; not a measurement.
{"material": "ZrO2 with Ge on 12.5% of the cation sites, as a (001) film at +2% biaxial strain", "wanted": "its polar phase's reversal", "method": "Plane-wave PAW r²SCAN+rVV10 relaxations, in a cell of 96 sites, from starts that the learned potential PET-MAD proposed.", "no_result": "No stress-free polar phase was found for this composition, so there was no plane from which to strain a film.", "run_times": ["one phase's search with PET-MAD, and its r²SCAN+rVV10 relaxations, 5 runs (96 atoms): 209 to 583 s each on 4 vCPUs (AMD EPYC).", "one phase's search with PET-MAD, and its r²SCAN+rVV10 relaxations, 5 runs (96 atoms): 208 to 517 s each on 8 vCPUs (AMD EPYC)."]}